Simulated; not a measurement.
{"material": "amorphous Ge₂₇Si₁₈Se₅₅", "family": "chalcogenide glasses", "design": {"Ge": 27, "As": 0, "Sb": 0, "Si": 18, "Ga": 0, "chalcogens": {"Se": 100}}, "nominal_atomic_percent": {"Ge": 27, "Si": 18, "Se": 55.0}, "method": "One small cell of this glass, which a learned potential quenched from the melt. r²SCAN-D3 in the DFT code relaxed the atoms without spin, in a cell whose volume the potential had set, and HSE06 was run on the result. A gap lies between a cell's highest filled and lowest empty levels at Γ. The gap without tail states leaves about four orbitals per hundred atoms out of each band. The formation energy is from the elements' crystals, with no correction. The quench is many orders of magnitude faster than any real melt's, and the glass has no hydrogen or pores, so a deposited film may be denser or lighter. This composition may crystallise or unmix when it is really melted. In tests r²SCAN-D3 lowered the potential's resting cells by 20 to 75 meV/atom, so the potential's structures are approximate.", "check_against_measurements": "None of these values has been checked against measurements.", "atoms_in_the_cell": {"Ge": 21, "Se": 43, "Si": 14}, "shows_crystalline_order": false, "formation_energy_ev_per_atom": -0.222, "r2scan_gap_ev": 0.639, "r2scan_gap_without_tail_states_ev": 1.65, "hse06_gap_ev": 0.897, "hse06_gap_without_tail_states_ev": 2.083, "relaxation": {"converged": true, "steps": 12, "energy_change_ev": -1.9, "largest_force_left_ev_per_angstrom": 0.062}, "structure_from_the_learned_potential": {"cubic_cell_side_angstrom": 13.13, "positions_angstrom": {"Ge": [[4.952, 6.78, 2.338], [4.521, 11.747, 4.151], [9.72, 10.363, 4.895], [0.4, 1.141, 5.745], [2.559, 12.562, 2.652], [7.13, 3.378, 7.071], [7.587, 0.027, 4.889], [7.465, 4.819, 0.307], [4.724, 7.044, 4.915], [6.254, 12.016, 0.719], [4.153, 2.474, 4.619], [12.739, 6.33, 4.193], [0.776, 3.418, 2.918], [10.956, 3.97, 1.726], [1.123, 2.637, 7.523], [3.426, 4.882, 5.346], [2.021, 1.509, 3.866], [13.074, 10.778, 1.681], [2.717, 10.478, 12.149], [5.791, 5.433, 8.149], [9.398, 1.861, 1.258]], "Se": [[3.985, 8.784, 9.102], [9.741, 12.619, 0.419], [3.897, 9.51, 5.408], [11.464, 4.089, 9.593], [10.641, 12.592, 4.069], [6.994, 9.626, 11.415], [10.01, 11.44, 8.137], [11.809, 3.873, 4.102], [4.23, 12.079, 10.96], [8.007, 2.551, 12.594], [10.817, 9.389, 12.372], [5.194, 3.37, 10.879], [1.535, 2.81, 11.222], [3.378, 2.061, 8.132], [1.005, 11.057, 3.772], [6.454, 10.978, 8.015], [11.82, 9.276, 5.769], [13.076, 3.591, 0.727], [0.045, 6.361, 6.657], [9.189, 4.648, 6.635], [5.09, 0.413, 5.77], [7.304, 6.255, 9.868], [12.764, 6.563, 11.54], [4.318, 6.897, 12.148], [10.234, 7.819, 8.943], [0.032, 9.684, 9.329], [0.521, 12.323, 7.151], [6.562, 7.405, 6.546], [7.765, 2.088, 3.321], [8.177, 2.259, 9.02], [12.007, 0.528, 10.236], [7.033, 7.72, 1.453], [10.42, 6.372, 1.456], [6.731, 11.426, 3.199], [9.855, 9.478, 2.56], [4.38, 10.098, 0.962], [2.631, 5.656, 9.098], [5.296, 4.313, 1.551], [4.724, 0.877, 1.1], [0.524, 8.409, 1.464], [1.998, 5.496, 3.393], [10.919, 1.514, 6.674], [1.372, 12.261, 0.332]], "Si": [[5.56, 2.305, 2.676], [11.76, 8.357, 10.55], [3.188, 3.553, 9.839], [6.017, 5.443, 11.533], [10.768, 11.483, 2.091], [10.032, 3.135, 8.088], [11.327, 9.564, 7.953], [5.239, 9.22, 7.257], [5.682, 8.566, 12.952], [1.72, 4.922, 7.088], [11.692, 12.982, 8.1], [11.912, 7.626, 0.24], [5.367, 10.395, 9.958], [13.075, 2.451, 9.6]]}}, "structure_relaxed_by_dft": {"cubic_cell_side_angstrom": 13.13, "positions_angstrom": {"Ge": [[4.88, 6.915, 2.159], [4.429, 11.711, 4.574], [9.639, 10.605, 4.981], [0.167, 1.223, 5.681], [2.672, 12.446, 2.821], [7.052, 3.192, 6.82], [7.66, 0.157, 4.81], [7.489, 4.859, 0.483], [5.103, 6.696, 4.712], [6.368, 11.983, 0.897], [4.191, 2.433, 4.38], [12.92, 6.273, 4.353], [0.834, 3.197, 2.969], [11.069, 3.997, 1.859], [1.153, 2.625, 7.504], [3.587, 4.729, 5.185], [2.042, 1.344, 4.003], [13.081, 10.878, 1.851], [2.583, 10.593, 12.141], [5.964, 5.184, 8.213], [9.358, 2.085, 1.252]], "Se": [[3.676, 8.811, 9.026], [10.069, 13.032, 0.449], [3.809, 8.729, 5.205], [11.249, 4.107, 9.71], [10.703, 12.854, 4.1], [6.83, 9.647, 11.116], [10.034, 11.427, 8.436], [11.89, 3.736, 4.211], [4.009, 12.15, 10.728], [8.168, 2.691, 12.49], [10.759, 9.274, 12.342], [5.131, 3.298, 11.108], [1.429, 3.435, 11.13], [3.29, 1.829, 8.3], [1.036, 11.01, 3.923], [6.142, 10.822, 7.71], [11.587, 9.238, 5.734], [13.088, 3.328, 0.786], [0.481, 6.452, 6.697], [9.087, 4.637, 6.738], [5.18, 0.78, 5.768], [7.25, 6.194, 9.95], [12.944, 6.654, 11.541], [4.283, 6.892, 12.134], [10.276, 7.765, 8.916], [0.058, 9.639, 9.262], [0.394, 12.35, 7.099], [6.503, 7.185, 6.737], [7.77, 2.229, 3.236], [7.826, 2.171, 8.925], [12.261, 0.608, 10.349], [7.008, 7.885, 1.312], [10.443, 6.307, 1.341], [6.613, 11.449, 3.395], [9.782, 9.745, 2.578], [4.322, 10.141, 0.826], [3.371, 5.558, 8.792], [5.084, 4.372, 1.406], [4.867, 0.862, 0.94], [0.5, 8.545, 1.543], [2.047, 5.32, 3.329], [10.758, 1.517, 6.954], [1.528, 12.36, 0.56]], "Si": [[5.579, 2.389, 2.451], [11.797, 8.328, 10.51], [3.285, 3.463, 9.829], [6.043, 5.368, 11.675], [10.782, 11.705, 2.175], [9.779, 3.121, 8.27], [11.306, 9.562, 7.939], [4.96, 8.92, 7.168], [5.645, 8.647, 12.789], [1.993, 4.809, 6.982], [11.699, 12.995, 8.268], [11.988, 7.645, 0.244], [5.109, 10.45, 9.765], [13.031, 2.645, 9.58]]}}, "run_times": ["a learned potential's quench at 0.5 K/ps in LAMMPS, 4 melts to a run, 4 runs (400 atoms): 4,458 to 8,470 s each on 4 vCPUs (AMD EPYC, Intel Xeon).", "a learned potential's quench of 6 small cells in LAMMPS (78 atoms): 211 s on 4 vCPUs (AMD EPYC).", "r²SCAN-D3 relaxation, 6 runs (78 to 82 atoms): 136 to 207 s each on 16 vCPUs (AMD EPYC, Intel Xeon).", "r²SCAN-D3 single point, 6 runs (78 to 82 atoms): 12 to 34 s each on 16 vCPUs (AMD EPYC, Intel Xeon).", "HSE06 single point, 6 runs (78 to 82 atoms): 24 to 94 s each on 16 vCPUs (AMD EPYC, Intel Xeon)."]}